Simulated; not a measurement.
{"material": "R-3m GeSb₂Te₄(0001) on C222₁ Y₃TaO₇(110)", "family": "junctions of semiconductors and insulators", "design": {"substrate": "Y3TaO7", "film": "GeSb2Te4", "fit": 1}, "method": "One abrupt interface between two stoichiometric slabs in vacuum, at 0 K, with the film strained to the substrate. Indices are on the axes of each space group's standard setting. Each crystal was relaxed beforehand in r²SCAN+rVV10 in VASP. The learned potential PET-MAD ranked its faces and endings, and with D3 chose the arrangement, and but for magnetic metals and some other magnets set the film's thinning and inner displacements and each slab's far face, which DFT holds as they are. r²SCAN+rVV10 in our DFT code (PAW, 480 eV, dipole correction) relaxed up to 6 Å on each side of the interface, and the same atoms of each slab alone, for up to three pairs of endings. The values are those of the pair with the highest work of separation less the cost of its two cuts, which is the potential's less what the bare slabs gain in DFT. Band edges are those of the unstrained bulk crystals in HSE06, plus any spin–orbit shift, lined up by the atoms' potentials in each slab's middle, and followed to the interface along any field there. The spin–orbit shifts of GeSb₂Te₄ are HSE06's own, on that build. They're how far the whole zone's edges move, against the mean potential, when the coupling is turned on. The spin–orbit shifts of Y₃TaO₇ are from r²SCAN in VASP.", "check_against_measurements": {"summary": "The valence offsets were compared with published measurements on 103 pairs, whatever face was measured, and the conduction offsets on 40, many of them derived from measured gaps. They were 0.91 and 0.93 eV off (root mean square). Half of the valence offsets were within 0.38 eV, but 19 missed by over 1 eV, and the worst by 3.9 eV. Sorted afterwards, those with a face that is said to be made neutral by a partly filled plane, or with a warning of a field, did no better than predicting no change, and those with a gap of over 6 eV were about 1.2 eV off. The work and the dipole are unchecked. About a fifth of the library was added after this comparison: most of its magnets, ordered alloys and semimetals, every crystal of over 24 atoms, and those with Pr, Nd or a noble gas.", "properties": {"valence offset": {"bar": "missed, with a mean error in a change of 0.92 eV, against a bar of 0.35 and 1.76 for predicting no change", "least_change_taken_as_resolved": "0.95 eV"}, "conduction offset": {"bar": "missed, with a mean error in a change of 0.70 eV, against a bar of 0.35 and 1.42 for predicting no change", "least_change_taken_as_resolved": "0.95 eV"}}}, "known_limit": "Our DFT code often warns that a k-mesh, which is shifted off Γ, lacks the crystal's symmetry. For 107 bulk crystals with that warning, the HSE06 gaps were within 0.1 eV of VASP's. Its effect on the slabs is untested.", "warnings": ["GeSb₂Te₄ is a small ordered cell, which stands for a crystal whose mixed atoms are usually disordered. Its gap and band edges may differ from a random one's by a few tenths of an eV.", "Nothing tests how far the two crystals would react in time, or whether this interface could be grown. Other faces, endings or oxygen contents can give very different values."], "caution": "Some of these results are doubtful; see the notes after them.", "substrate": {"formula": "Y3TaO7", "space_group": "C222_1", "lattice_lengths_A": [7.451, 10.467, 7.424], "face": "(110)", "cells_in_the_ending": 1, "outer_planes_before_relaxing": "O, O₃ at 1.5 Å, Y₂Ta₂ at 1.9 Å, O₃ at 2.3 Å (the cut goes through a plane of O₂, and leaves it partly filled, with O)", "on_the_relaxed_bare_face": "each element's outermost atom lies at a depth of 0.0 Å for O, 1.5 Å for Ta and 1.6 Å for Y", "hse06_gap_eV": 5.07, "r2scan_rvv10_gap_without_spin_orbit_coupling_eV": 4.06, "spin_orbit_coupling_included": true, "bare_ionisation_energy_eV": 7.84, "bare_electron_affinity_eV": 2.78}, "film": {"formula": "GeSb2Te4", "space_group": "R-3m", "lattice_lengths_A": [4.26, 4.26, 41.25], "face": "(0001)", "cells_in_the_ending": 1, "outer_planes_before_relaxing": "Te, Sb at 1.7 Å", "on_the_relaxed_bare_face": "each element's outermost atom lies at a depth of 0.0 Å for Te, 1.7 Å for Sb and 5.4 Å for Ge", "note": "The lattice lengths are the unstrained crystal's, and the bare levels the strained film's.", "hse06_gap_eV": 0.12, "r2scan_rvv10_gap_without_spin_orbit_coupling_eV": 0.31, "spin_orbit_coupling_included": true, "bare_ionisation_energy_eV": 4.62, "bare_electron_affinity_eV": 4.49}, "fit": "6 cells of GeSb₂Te₄(0001) on 2 of Y₃TaO₇(110), with [10-10] along [001], in 95.4 Å² and 216 atoms; the film is strained by +0.6% and +0.5% in the plane and −0.6% along its normal", "values": {"valence_offset_eV": 2.98, "conduction_offset_eV": -1.96, "work_of_separation_J_per_m2": 0.4, "shortest_distance_across_A": 2.79, "interface_dipole_eV": -0.24, "alignment": "straddling (type I), with the lower conduction edge in GeSb₂Te₄ and the higher valence edge in GeSb₂Te₄"}, "standard_errors": {"work_of_separation_J_per_m2": 0.01, "valence_offset_eV": 0.26, "conduction_offset_eV": 0.26, "interface_dipole_eV": 0.11, "shortest_distance_across_A": 0.03}, "definitions": {"valence_offset_eV": "The film's valence edge less the substrate's.", "conduction_offset_eV": "The film's conduction edge less the substrate's.", "work_of_separation_J_per_m2": "The energy to part the interface into two relaxed slabs, with the film still strained.", "shortest_distance_across_A": "The shortest distance between an atom of the substrate and one of the film.", "interface_dipole_eV": "How far joining raises the film's levels against the substrate's, from where a common vacuum level puts them.", "standard_errors": "Rough allowances for tied endings, a field in a slab, charge in r²SCAN's bands or a semimetal's gap on the k-mesh. They aren't statistical, and leave out the method's own error."}, "search": ["the learned potential PET-MAD, with D3's dispersion, relaxed 32 placings of 2 pairs of endings, and has a work of separation of 0.39 J/m² for this one", "Y₃TaO₇ ends, before relaxing and in one cell of its face, in O, O₃ at 1.5 Å, Y₂Ta₂ at 1.9 Å, O₃ at 2.3 Å (the cut goes through a plane of O₂, and leaves it partly filled, with O)", "GeSb₂Te₄ ends, before relaxing and in one cell of its face, in Te, Sb at 1.7 Å"], "other_endings": ["in the same DFT with Y₃TaO₇ ending in O₃, Y₂ at 0.9 Å, Y₂ at 1.2 Å, O₃ at 1.9 Å (the cut goes through a plane of O₄, and leaves it partly filled, with O₃), which ranks 0.01 J/m² behind: valence offset +2.45 eV, conduction offset −2.49 eV, dipole −0.02 eV and work of separation 0.39 J/m², with a bare ionisation energy of 7.09 eV for Y₃TaO₇ and Te–O nearest across (its joined cell's furthest atom, of O, moved 0.29 Å)", "another pair of endings ties with the first, in this ranking or in the potential's alone, so its values could have come first"], "bonding": "shortest distance across 2.79 Å (Te–O, the film's atom first); contacts within 1.17 times their covalent radii and 0.7 Å of both atoms' shortest: Te–Y 3.1 per nm² at 3.50–3.57 Å", "structure": {"cell_A": [[0.0, 7.424, 0.0], [-12.848, 0.0, 0.0], [0.0, 0.0, 57.6]], "symbols": "O O O Y Y Y Y O O O O O O O Ta Y Y Ta O O O O O O O Y Y Y Y O O O O O O O Ta Y Y Ta O O O O O O O Y Y Y Y O O O O O O O Ta Y Y Ta O O O O O O O Y Y Y Y O O O O O O O Ta Y Y Ta O O O O O O O Y Y Y Y O O O O O O O Ta Y Y Ta O O O O O O O Y Y Y Y O O O O O O O Ta Y Y Ta O O O O Te Sb Te Ge Te Sb Te Te Sb Te Ge Te Sb Te Te Sb Te Ge Te Sb Te Te Sb Te Ge Te Sb Te Te Sb Te Ge Te Sb Te Te Sb Te Ge Te Sb Te Te Sb Te Ge Te Sb Te Te Sb Te Ge Te Sb Te Te Sb Te Ge Te Sb Te Te Sb Te Ge Te Sb Te Te Sb Te Ge Te Sb Te Te Sb Te Ge Te Sb Te", "substrate_atoms": 132, "positions_from_the_learned_potential_A": [[-4.12, 3.74, 6.84], [-0.96, 1.87, 6.98], [-0.99, 5.5, 7.19], [-3.07, 1.95, 7.54], [-6.16, 3.68, 7.69], [-6.6, 7.42, 8.03], [-3.0, 5.28, 7.95], [-5.12, 1.72, 8.6], [-5.02, 5.79, 8.57], [-2.35, 0.17, 8.81], [-2.38, 3.38, 8.97], [-0.18, 7.2, 10.35], [-2.61, 5.55, 10.42], [-0.14, 3.98, 10.35], [-2.02, 3.71, 10.84], [-5.45, 1.87, 10.79], [-5.04, 5.62, 10.77], [-2.11, 7.42, 10.82], [-3.97, 0.24, 11.26], [-1.48, 1.85, 11.23], [-3.97, 3.52, 11.31], [-1.75, 7.12, 12.7], [-1.88, 3.9, 12.8], [-5.39, 1.86, 13.0], [-5.31, 5.57, 13.06], [-1.07, 1.8, 13.63], [-4.09, 3.71, 13.68], [-4.32, 0.0, 14.0], [-0.92, 5.51, 14.05], [-3.1, 1.86, 14.63], [-3.02, 5.57, 14.68], [-0.11, 0.19, 14.89], [-0.23, 3.4, 14.98], [-4.43, 7.24, 16.38], [-0.52, 5.57, 16.47], [-4.48, 4.02, 16.53], [-6.36, 3.71, 16.87], [-3.38, 1.91, 16.87], [-2.93, 5.62, 16.88], [-6.37, 0.0, 16.88], [-1.83, 0.31, 17.22], [-5.79, 1.86, 17.29], [-1.87, 3.52, 17.37], [-6.07, 7.12, 18.77], [-6.2, 3.9, 18.87], [-3.25, 1.82, 19.07], [-3.18, 5.57, 19.13], [-5.36, 1.76, 19.73], [-1.99, 3.69, 19.7], [-2.27, 7.41, 20.17], [-5.25, 5.56, 20.14], [-0.99, 1.91, 20.84], [-0.94, 5.45, 20.88], [-4.41, 0.15, 20.94], [-4.28, 3.46, 20.94], [-2.27, 7.25, 22.46], [-4.92, 5.53, 22.47], [-2.46, 4.1, 23.18], [-4.28, 3.65, 22.79], [-1.26, 1.85, 23.05], [-0.81, 5.62, 23.02], [-4.27, 7.36, 23.1], [-6.16, 0.33, 23.36], [-3.7, 1.85, 23.26], [-6.07, 3.4, 23.43], [-3.82, 6.72, 24.71], [-10.55, 3.74, 6.84], [-7.38, 1.87, 6.98], [-7.42, 5.5, 7.19], [-9.5, 1.95, 7.54], [-12.58, 3.68, 7.69], [-0.18, 7.42, 8.03], [-9.42, 5.28, 7.95], [-11.54, 1.72, 8.6], [-11.44, 5.79, 8.57], [-8.78, 0.17, 8.81], [-8.8, 3.38, 8.97], [-6.61, 7.2, 10.35], [-9.03, 5.55, 10.42], [-6.57, 3.98, 10.35], [-8.45, 3.71, 10.84], [-11.88, 1.87, 10.79], [-11.47, 5.62, 10.77], [-8.53, 7.42, 10.82], [-10.39, 0.24, 11.26], [-7.91, 1.85, 11.23], [-10.39, 3.52, 11.31], [-8.18, 7.12, 12.7], [-8.3, 3.9, 12.8], [-11.81, 1.86, 13.0], [-11.73, 5.57, 13.06], [-7.49, 1.8, 13.63], [-10.52, 3.71, 13.68], [-10.74, 0.0, 14.0], [-7.34, 5.51, 14.05], [-9.53, 1.86, 14.63], [-9.45, 5.57, 14.68], [-6.53, 0.19, 14.89], [-6.66, 3.4, 14.98], [-10.86, 7.24, 16.38], [-6.94, 5.57, 16.47], [-10.91, 4.02, 16.53], [-12.79, 3.71, 16.87], [-9.8, 1.91, 16.87], [-9.35, 5.62, 16.88], [-12.79, 0.0, 16.88], [-8.25, 0.31, 17.22], [-12.22, 1.86, 17.29], [-8.3, 3.52, 17.37], [-12.5, 7.12, 18.77], [-12.62, 3.9, 18.87], [-9.7, 1.83, 19.06], [-9.61, 5.58, 19.12], [-11.8, 1.76, 19.72], [-8.39, 3.71, 19.69], [-8.65, 0.03, 20.06], [-11.67, 5.56, 20.12], [-7.39, 1.96, 20.78], [-7.37, 5.44, 20.87], [-10.84, 0.15, 20.93], [-10.71, 3.44, 20.95], [-8.66, 7.38, 22.26], [-11.31, 5.53, 22.46], [-8.87, 4.08, 23.13], [-10.71, 3.65, 22.79], [-7.7, 1.91, 22.99], [-7.33, 5.72, 23.02], [-10.61, 7.38, 23.02], [-12.51, 0.25, 23.4], [-10.18, 1.86, 23.31], [-12.53, 3.44, 23.38], [-9.77, 6.67, 24.45], [-6.56, 0.32, 50.76], [-8.69, 1.56, 49.08], [-6.56, 2.8, 47.08], [-6.56, 0.33, 45.43], [-8.7, 1.56, 43.75], [-8.7, 6.51, 41.75], [-6.56, 0.33, 40.06], [-8.7, 1.56, 37.12], [-6.56, 2.8, 35.43], [-6.56, 0.33, 33.44], [-8.7, 1.56, 31.76], [-8.73, 6.55, 30.09], [-6.54, 0.34, 28.1], [-8.61, 1.62, 26.4], [-10.84, 0.32, 50.76], [-0.13, 1.56, 49.08], [-10.84, 2.8, 47.08], [-10.84, 0.33, 45.43], [-0.13, 1.56, 43.75], [-0.13, 6.51, 41.75], [-10.84, 0.33, 40.06], [-0.13, 1.56, 37.12], [-10.84, 2.8, 35.43], [-10.84, 0.33, 33.44], [-0.13, 1.56, 31.76], [-0.09, 6.53, 30.08], [-10.83, 0.26, 28.09], [-0.22, 1.6, 26.43], [-8.7, 4.04, 50.76], [-10.84, 5.27, 49.08], [-8.7, 6.51, 47.08], [-8.7, 4.04, 45.43], [-10.84, 5.28, 43.75], [-10.84, 2.8, 41.75], [-8.7, 4.04, 40.06], [-10.84, 5.28, 37.12], [-8.7, 6.51, 35.43], [-8.7, 4.04, 33.44], [-10.84, 5.28, 31.76], [-10.79, 2.73, 30.13], [-8.7, 4.03, 28.05], [-10.95, 5.14, 26.42], [-2.27, 0.32, 50.76], [-4.41, 1.56, 49.08], [-2.27, 2.8, 47.08], [-2.28, 0.33, 45.43], [-4.42, 1.56, 43.75], [-4.42, 6.51, 41.75], [-2.28, 0.33, 40.06], [-4.42, 1.56, 37.12], [-2.28, 2.8, 35.43], [-2.28, 0.33, 33.44], [-4.42, 1.56, 31.76], [-4.43, 6.56, 30.16], [-2.28, 0.32, 28.11], [-4.41, 1.64, 26.5], [-0.13, 4.04, 50.76], [-2.27, 5.27, 49.08], [-0.13, 6.51, 47.08], [-0.13, 4.04, 45.43], [-2.28, 5.28, 43.75], [-2.28, 2.8, 41.75], [-0.13, 4.04, 40.06], [-2.28, 5.28, 37.12], [-0.13, 6.51, 35.43], [-0.13, 4.04, 33.44], [-2.28, 5.28, 31.76], [-2.35, 2.8, 30.14], [-0.12, 4.02, 28.12], [-2.11, 5.27, 26.46], [-4.41, 4.04, 50.76], [-6.55, 5.27, 49.08], [-4.42, 6.51, 47.08], [-4.42, 4.04, 45.43], [-6.56, 5.28, 43.75], [-6.56, 2.8, 41.75], [-4.42, 4.04, 40.06], [-6.56, 5.28, 37.12], [-4.42, 6.51, 35.43], [-4.42, 4.04, 33.44], [-6.56, 5.28, 31.76], [-6.54, 2.85, 30.08], [-4.4, 4.0, 28.14], [-6.59, 5.33, 26.41]], "relaxed_positions_A": [[-4.12, 3.74, 6.84], [-0.96, 1.87, 6.98], [-0.99, 5.5, 7.19], [-3.07, 1.95, 7.54], [-6.16, 3.68, 7.69], [-6.6, 7.42, 8.03], [-3.0, 5.28, 7.95], [-5.12, 1.72, 8.6], [-5.02, 5.79, 8.57], [-2.35, 0.17, 8.81], [-2.38, 3.38, 8.97], [-0.18, 7.2, 10.35], [-2.61, 5.55, 10.42], [-0.14, 3.98, 10.35], [-2.02, 3.71, 10.84], [-5.45, 1.87, 10.79], [-5.04, 5.62, 10.77], [-2.11, 7.42, 10.82], [-3.97, 0.24, 11.26], [-1.48, 1.85, 11.23], [-3.97, 3.52, 11.31], [-1.75, 7.12, 12.7], [-1.88, 3.9, 12.8], [-5.39, 1.86, 13.0], [-5.31, 5.57, 13.06], [-1.07, 1.8, 13.63], [-4.09, 3.71, 13.68], [-4.32, 0.0, 14.0], [-0.92, 5.51, 14.05], [-3.1, 1.86, 14.63], [-3.02, 5.57, 14.68], [-0.11, 0.19, 14.89], [-0.23, 3.4, 14.98], [-4.43, 7.24, 16.38], [-0.52, 5.57, 16.47], [-4.48, 4.02, 16.53], [-6.36, 3.71, 16.87], [-3.38, 1.91, 16.87], [-2.93, 5.62, 16.88], [-6.37, 0.0, 16.88], [-1.83, 0.31, 17.22], [-5.79, 1.86, 17.29], [-1.87, 3.52, 17.37], [-6.07, 7.12, 18.77], [-6.2, 3.9, 18.87], [-3.26, 1.82, 19.06], [-3.18, 5.57, 19.13], [-5.35, 1.76, 19.73], [-2.0, 3.69, 19.7], [-2.28, 7.4, 20.19], [-5.26, 5.55, 20.17], [-1.0, 1.9, 20.85], [-0.94, 5.45, 20.88], [-4.41, 0.15, 20.94], [-4.28, 3.47, 20.93], [-2.27, 7.23, 22.49], [-4.9, 5.53, 22.48], [-2.45, 4.08, 23.18], [-4.28, 3.65, 22.79], [-1.27, 1.83, 23.06], [-0.79, 5.6, 23.03], [-4.28, 7.36, 23.11], [-6.18, 0.33, 23.34], [-3.7, 1.84, 23.23], [-6.05, 3.38, 23.43], [-3.87, 6.75, 24.74], [-10.55, 3.74, 6.84], [-7.38, 1.87, 6.98], [-7.42, 5.5, 7.19], [-9.5, 1.95, 7.54], [-12.58, 3.68, 7.69], [-0.18, 7.42, 8.03], [-9.42, 5.28, 7.95], [-11.54, 1.72, 8.6], [-11.44, 5.79, 8.57], [-8.78, 0.17, 8.81], [-8.8, 3.38, 8.97], [-6.61, 7.2, 10.35], [-9.03, 5.55, 10.42], [-6.57, 3.98, 10.35], [-8.45, 3.71, 10.84], [-11.88, 1.87, 10.79], [-11.47, 5.62, 10.77], [-8.53, 7.42, 10.82], [-10.39, 0.24, 11.26], [-7.91, 1.85, 11.23], [-10.39, 3.52, 11.31], [-8.18, 7.12, 12.7], [-8.3, 3.9, 12.8], [-11.81, 1.86, 13.0], [-11.73, 5.57, 13.06], [-7.49, 1.8, 13.63], [-10.52, 3.71, 13.68], [-10.74, 0.0, 14.0], [-7.34, 5.51, 14.05], [-9.53, 1.86, 14.63], [-9.45, 5.57, 14.68], [-6.53, 0.19, 14.89], [-6.66, 3.4, 14.98], [-10.86, 7.24, 16.38], [-6.94, 5.57, 16.47], [-10.91, 4.02, 16.53], [-12.79, 3.71, 16.87], [-9.8, 1.91, 16.87], [-9.35, 5.62, 16.88], [-12.79, 0.0, 16.88], [-8.25, 0.31, 17.22], [-12.22, 1.86, 17.29], [-8.3, 3.52, 17.37], [-12.5, 7.12, 18.77], [-12.62, 3.9, 18.87], [-9.72, 1.83, 19.05], [-9.62, 5.59, 19.11], [-11.82, 1.75, 19.71], [-8.39, 3.73, 19.7], [-8.63, 0.04, 20.0], [-11.67, 5.54, 20.13], [-7.38, 1.98, 20.74], [-7.38, 5.46, 20.88], [-10.86, 0.14, 20.94], [-10.75, 3.41, 20.94], [-8.65, 7.45, 22.17], [-11.3, 5.51, 22.45], [-8.86, 4.03, 23.04], [-10.72, 3.62, 22.78], [-7.69, 1.94, 22.97], [-7.46, 5.79, 23.05], [-10.59, 7.37, 22.96], [-12.48, 0.22, 23.41], [-10.19, 1.84, 23.33], [-12.54, 3.42, 23.37], [-9.57, 6.57, 24.27], [-6.55, 0.36, 50.79], [-8.69, 1.6, 49.1], [-6.55, 2.84, 47.1], [-6.55, 0.37, 45.45], [-8.69, 1.61, 43.77], [-8.69, 6.56, 41.78], [-6.55, 0.37, 40.09], [-8.69, 1.61, 37.15], [-6.55, 2.84, 35.46], [-6.55, 0.37, 33.46], [-8.69, 1.61, 31.78], [-8.73, 6.55, 30.07], [-6.53, 0.35, 28.1], [-8.62, 1.58, 26.4], [-10.83, 0.36, 50.79], [-0.12, 1.6, 49.1], [-10.83, 2.84, 47.1], [-10.83, 0.37, 45.45], [-0.13, 1.61, 43.77], [-0.13, 6.56, 41.78], [-10.83, 0.37, 40.09], [-0.13, 1.61, 37.15], [-10.83, 2.84, 35.46], [-10.83, 0.37, 33.46], [-0.13, 1.61, 31.78], [-0.09, 6.57, 30.09], [-10.83, 0.31, 28.17], [-0.22, 1.61, 26.42], [-8.69, 4.08, 50.79], [-10.83, 5.31, 49.1], [-8.69, 6.55, 47.1], [-8.69, 4.08, 45.45], [-10.83, 5.32, 43.77], [-10.83, 2.84, 41.78], [-8.69, 4.08, 40.09], [-10.83, 5.32, 37.15], [-8.69, 6.56, 35.46], [-8.69, 4.08, 33.46], [-10.83, 5.32, 31.78], [-10.78, 2.78, 30.12], [-8.69, 4.04, 28.02], [-10.92, 5.2, 26.38], [-2.26, 0.36, 50.79], [-4.4, 1.6, 49.1], [-2.27, 2.84, 47.1], [-2.27, 0.37, 45.45], [-4.41, 1.61, 43.77], [-4.41, 6.56, 41.78], [-2.27, 0.37, 40.09], [-4.41, 1.61, 37.15], [-2.27, 2.84, 35.46], [-2.27, 0.37, 33.46], [-4.41, 1.61, 31.78], [-4.42, 6.57, 30.16], [-2.27, 0.36, 28.11], [-4.4, 1.64, 26.49], [-0.12, 4.08, 50.79], [-2.26, 5.31, 49.1], [-0.12, 6.55, 47.1], [-0.13, 4.08, 45.45], [-2.27, 5.32, 43.77], [-2.27, 2.84, 41.78], [-0.13, 4.08, 40.09], [-2.27, 5.32, 37.15], [-0.13, 6.56, 35.46], [-0.13, 4.08, 33.46], [-2.27, 5.32, 31.78], [-2.32, 2.84, 30.14], [-0.13, 4.07, 28.05], [-2.14, 5.32, 26.41], [-4.41, 4.08, 50.79], [-6.54, 5.31, 49.1], [-4.41, 6.55, 47.1], [-4.41, 4.08, 45.45], [-6.55, 5.32, 43.77], [-6.55, 2.84, 41.78], [-4.41, 4.08, 40.09], [-6.55, 5.32, 37.15], [-4.41, 6.56, 35.46], [-4.41, 4.08, 33.46], [-6.55, 5.32, 31.78], [-6.54, 2.87, 30.08], [-4.4, 4.0, 28.18], [-6.55, 5.32, 26.4]], "largest_force_eV_per_A": 0.059}, "notes_on_the_results": {"warnings": ["Y₃TaO₇'s bare levels, and so the dipole, are those of its partly filled plane, and may be far from a real surface's. So may the line-up, where the crystals hardly bond.", "Spin–orbit coupling may close or invert GeSb₂Te₄'s gap, so its edges may be out by a few tenths of an eV.", "The comparison with measurements had no search of the whole zone, and took every spin–orbit shift from r²SCAN, so it doesn't test how the edges of GeSb₂Te₄ are found here."]}, "run_times": ["structure search with the learned potential PET-MAD and D3 (216 atoms): 905 s on 16 vCPUs (AMD EPYC).", "r²SCAN+rVV10 potentials and edges of a bulk crystal in our DFT code, 2 runs (7 to 22 atoms): 15 to 18 s each on 16 vCPUs (AMD EPYC, Intel Xeon).", "HSE06 band edges of a bulk crystal in our DFT code (22 atoms): 13 s on 60 vCPUs (AMD EPYC).", "HSE06 band edges of a bulk crystal in our DFT code (7 atoms): 31 s on 16 vCPUs (AMD EPYC).", "r²SCAN+rVV10 relaxation of a slab in our DFT code, 5 runs (84 to 216 atoms): 76 to 3,216 s each on 16 vCPUs (AMD EPYC).", "r²SCAN+rVV10 single point of a slab in our DFT code, 5 runs (84 to 216 atoms): 68 to 699 s each on 16 vCPUs (AMD EPYC, Intel Xeon).", "HSE06 band edges of Y₃TaO₇, at listed points and over the zone, in our DFT code (22 atoms): 29 s on 16 vCPUs (Intel Xeon).", "HSE06 band edges of GeSb₂Te₄, at listed points and over the zone, in our DFT code (7 atoms): 35 s on 16 vCPUs (Intel Xeon).", "HSE06 band edges of GeSb₂Te₄ over the zone, without and with spin–orbit coupling, each started from r²SCAN, in our DFT code (7 atoms): 131 s on 16 vCPUs (Intel Xeon)."]}